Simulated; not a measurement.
{"property": "how strain changes a point defect's energies", "host": "4H-SiC", "formula": "SiC", "defect": "Ti on a site of Si paired with a vacancy of Si", "symbol": "Ti_Si–v_Si", "method": "Plane-wave PAW DFT, in a supercell of 400 sites with one k-point at Γ, Gaussian smearing of 0.01 eV and no symmetry, at 0 K and without vibrations, dispersion or spin–orbit coupling. Each charge starts from its own lowest site, structure and spin, which a search of many sites, rebonded shapes and random moves had found in r²SCAN and HSE06, without strain and with an older build. HSE06 relaxed the atoms to 0.005 eV/Å without strain, and to 0.01 at each strain of the series. DD-r²SCAN and r²SCAN each moved the atoms again, without strain. Each method has its own lattice and elastic constants, and its cutoff's middle is 390 eV in HSE06, 450 eV in DD-r²SCAN and 450 eV in r²SCAN. DD-r²SCAN is a dielectric-dependent global hybrid on r²SCAN, whose 15.1% of exact exchange is the inverse of r²SCAN's optical permittivity. G₀W₀ gives only the slope of the host's gap, on r²SCAN's orbitals and lattice and among 6×6×2 k-points. Each relaxed cell was searched for lower electronic states, with an open shell's net spin held. A strained one starts from the unstrained structure and magnetic order, so another form may come lower under strain. Dipoles come from the stress less the perfect supercell's, averaged over the defect's own symmetry. Charged formation energies have Kumagai and Oba's correction, with r²SCAN's static permittivity and its slope in the strain. Their dipoles take the band edge's own slope, in place of the program's estimated offset.", "known_error": "Against measurements, and as a share of their mean size, HSE06 missed the volumes of 12 dopants in Si, Ge, GaAs and diamond by 20% on average, the pressure shifts of 16 levels in Si, Ge, GaAs and InP by 19%, and the traceless dipoles of 6 defects in Si and diamond by 26%, with every clear sign right. Most of those levels' shifts are largely the band's own. No other host was checked, and so no oxide or nitride.", "definitions": "Strain and stress are positive in tension. The conventional cell's a lies along x and its b in the plane of x and y, and tensors are listed as xx, yy, zz, yz, xz and xy. The elastic dipole is minus the formation energy's slope in the strain, with the atoms' chemical potentials fixed. The relaxation volume is that energy's slope in the pressure, where 1 Å³ is 6.24 meV/GPa. It's the crystal's change of volume at a fixed number of sites. An atom's listed neighbours are only its nearest, and may leave out bonds that are over about a tenth longer. So these volumes and the series leave out the new site that a vacancy's atom may take elsewhere, which its formation volume and enthalpy would include. A charged defect's values depend on where its electrons go, and have the Fermi level tied to the valence band's top unless they name the conduction band. Where a strain splits either edge, dipoles and slopes take its mean, while the series takes the highest valence state and the lowest conduction one. Under biaxial strain the crystal is a film on the named plane with a free face, and under uniaxial stress a bar along the named direction with free sides, both by linear elasticity. Slopes are for the printed orientation under each equivalent plane or direction. The series takes at each sign the one that lowers the energy most, as if the defect could turn. Each charge is oriented and turned by itself, so the difference of two charges' printed slopes needn't be a level's. The values hold only for the printed form and its copies under the host's symmetry. Any form on an unlike site or along an unlike bond (basal instead of along c, or the reverse) wasn't strained, though it can lie close in energy and have slopes of the other sign.", "notes": ["By the search it can also take the charge -4, -1, 0 and +1, at which it wasn't strained.", "At a biaxial strain of +1% in HSE06, the charge -2 may have changed its form, as its spin moved.", "At a biaxial strain of +2% in HSE06, the charge -2 may have changed its form, as an atom moved 0.20 Å and its spin moved."], "host_crystal": {"space_group": "P6_3mc", "a_b_c_Å": {"HSE06": [3.073, 3.073, 10.056], "DD-r²SCAN": [3.069, 3.069, 10.048], "r²SCAN": [3.078, 3.078, 10.077]}, "volume_per_atom_Å3": {"HSE06": 10.28, "DD-r²SCAN": 10.25, "r²SCAN": 10.33}, "bulk_modulus_GPa": {"HSE06": 233, "DD-r²SCAN": 235, "r²SCAN": 227}, "elastic_constants_in_HSE06_GPa": {"C11": 528, "C12": 115, "C13": 58, "C33": 577, "C44": 171, "C66": 207}, "band_gap_eV": {"HSE06": 3.15, "DD-r²SCAN": 3.51, "r²SCAN": 2.61}, "gap_under_pressure_meV_per_GPa": {"HSE06": 2.4, "DD-r²SCAN": 3.0, "r²SCAN": 2.2, "G₀W₀": 4.4}, "dipole_to_add_per_unit_charge_for_the_conduction_band_in_HSE06_eV": [-2.6, -2.6, 6.7, 0.0, 0.0, 0.0]}, "states": [{"charge": -2, "net_spin_μB": 2, "structure_in_HSE06": {"point_group_within_0.04_Å": "m", "in_words": "One Ti has 1 C at 1.85 Å and 3 C at 2.03 to 2.10 Å, and lies 0.16 Å from a site of Si, which in the perfect crystal has 4 neighbours at a mean 1.88 Å. A site of Si, which in the perfect crystal has 4 neighbours at a mean 1.89 Å, is empty, with 4 C at 2.04 to 2.05 Å from its middle. The largest moments, in μB, are 0.44 on C, 0.44 on C and 0.41 on C.", "nearest_atoms_Å": ["Ti 0.75 -0.43 1.18", "C -0.83 0.48 0.87", "C 0.77 -2.39 0.66", "C 2.46 0.53 0.66", "C -2.41 -0.53 -1.87", "C -0.74 2.35 -1.87", "C 0.93 -0.54 -1.83", "C 0.79 -0.46 3.28"]}, "Bader_charges_and_volumes_in_HSE06": "Ti +1.83 e and 8.5 Å³; the perfect host's C -2.87 e and 16.3 Å³; the perfect host's Si +2.87 e and 4.3 Å³", "elastic_dipole_eV": {"HSE06": [8.8, 10.5, 16.1, 0.9, -1.6, 1.5], "DD-r²SCAN": [10.6, 11.9, 13.1, 1.7, -3.0, 1.2], "r²SCAN": [8.6, 10.3, 15.3, 1.0, -1.7, 1.5]}, "relaxation_volume_Å3": {"HSE06": 8.1, "DD-r²SCAN": 8.1, "r²SCAN": 8.1}, "relaxation_volume_with_the_Fermi_level_at_the_conduction_band_Å3": {"HSE06": 7.4, "DD-r²SCAN": 7.1, "r²SCAN": 7.4}, "slopes_of_the_formation_energy": {"meV_per_%_of_biaxial_strain": {"(0 0 1)": {"HSE06": -160, "DD-r²SCAN": -201, "r²SCAN": -162}}, "meV_per_%_of_strain_under_uniaxial_stress": {"[1 0 0], [0 1 0]": {"HSE06": -53, "DD-r²SCAN": -72, "r²SCAN": -55}, "[1 1 0]": {"HSE06": -84, "DD-r²SCAN": -97, "r²SCAN": -85}}}}, {"charge": -3, "net_spin_μB": 1, "structure_in_HSE06": {"point_group_within_0.04_Å": "1", "in_words": "One Ti has 1 C at 1.85 Å, 2 C at 2.03 Å and 1 C at 2.21 Å, and lies 0.33 Å from a site of Si, which in the perfect crystal has 4 neighbours at a mean 1.88 Å. A site of Si, which in the perfect crystal has 4 neighbours at a mean 1.89 Å, is empty, with 4 C at 2.00 to 2.08 Å from its middle. The largest moments, in μB, are 0.54 on C.", "nearest_atoms_Å": ["Ti 0.74 -0.42 1.10", "C -0.85 0.50 0.94", "C -2.38 -0.51 -1.76", "C 0.94 -0.53 -1.68", "C 0.78 -2.42 0.74", "C 2.49 0.53 0.74", "C -0.74 2.38 -1.79", "C 0.81 -0.47 3.30"]}, "Bader_charges_and_volumes_in_HSE06": "Ti +1.84 e and 8.5 Å³", "elastic_dipole_eV": {"HSE06": [14.5, 10.8, 11.7, 2.1, -1.4, 0.7], "DD-r²SCAN": [14.9, 11.2, 12.2, 2.3, -1.4, 0.9], "r²SCAN": [13.8, 10.0, 11.8, 1.9, -1.3, 0.3]}, "relaxation_volume_Å3": {"HSE06": 8.5, "DD-r²SCAN": 8.7, "r²SCAN": 8.4}, "relaxation_volume_with_the_Fermi_level_at_the_conduction_band_Å3": {"HSE06": 7.4, "DD-r²SCAN": 7.2, "r²SCAN": 7.3}, "slopes_of_the_formation_energy": {"meV_per_%_of_biaxial_strain": {"(0 0 1)": {"HSE06": -230, "DD-r²SCAN": -239, "r²SCAN": -218}}, "meV_per_%_of_strain_under_uniaxial_stress": {"[1 0 0]": {"HSE06": -113, "DD-r²SCAN": -117, "r²SCAN": -110}, "[1 1 0]": {"HSE06": -87, "DD-r²SCAN": -93, "r²SCAN": -79}, "[0 1 0]": {"HSE06": -73, "DD-r²SCAN": -75, "r²SCAN": -72}}}}], "levels": [{"transition": "(-2/-3)", "above_the_valence_band_eV": {"HSE06": 2.71, "DD-r²SCAN": 2.88, "r²SCAN": 2.35}, "growth_of_its_distance_from_the_valence_band_meV_per_GPa": {"HSE06": 2, "DD-r²SCAN": 4, "r²SCAN": 2}, "growth_of_its_distance_from_the_conduction_band_meV_per_GPa": {"HSE06": 0, "DD-r²SCAN": -1, "r²SCAN": 0}}], "agreement_of_the_methods": "Each of the defect's volumes and slopes has 3 methods. Of the 11 that aren't close to zero, they agree on every sign, and their range is a median 6% of the largest size.", "series_in_HSE06": {"hydrostatic_pressure": {"volume_change_%": [-1.5, 0.0, 1.5], "pressure_GPa": [3.6, 0.0, -3.38], "band_gap_eV": [3.154, 3.146, 3.137], "charge_-2": {"change_in_formation_energy_meV": [170, 0, -182], "mean_distance_from_Ti_to_its_3_nearest_C_Å": [1.959, 1.968, 1.976], "mean_distance_from_an_empty_site_of_Si_to_its_neighbours_Å": [2.014, 2.042, 2.07]}, "charge_-3": {"change_in_formation_energy_meV": [177, 0, -190], "mean_distance_from_Ti_to_its_3_nearest_C_Å": [1.959, 1.967, 1.975], "mean_distance_from_an_empty_site_of_Si_to_its_neighbours_Å": [2.009, 2.037, 2.064]}, "(-2/-3)_above_the_valence_band_eV": [2.713, 2.706, 2.698]}, "biaxial_strain_on_(0 0 1)": {"strain_%": [-2.0, -1.0, 0.0, 1.0, 2.0], "stress_GPa": [-13.71, -6.58, 0.0, 6.06, 11.62], "volume_change_per_unit_strain": 1.8, "band_gap_eV": [2.986, 3.073, 3.146, 3.145, 3.042], "rise_of_the_valence_top_beyond_its_mean_slope_meV": [14, 3, 0, 62, 158], "charge_-2": {"change_in_formation_energy_meV": [186, 127, 0, -327, -788], "mean_distance_from_Ti_to_its_3_nearest_C_Å": [1.94, 1.953, 1.968, 1.987, 2.005], "mean_distance_from_an_empty_site_of_Si_to_its_neighbours_Å": [1.972, 2.007, 2.042, 2.073, 2.104]}, "charge_-3": {"change_in_formation_energy_meV": [316, 195, 0, -433, -1001], "mean_distance_from_Ti_to_its_3_nearest_C_Å": [1.937, 1.952, 1.967, 1.984, 2.001], "mean_distance_from_an_empty_site_of_Si_to_its_neighbours_Å": [1.975, 2.006, 2.037, 2.067, 2.097]}, "(-2/-3)_above_the_valence_band_eV": [2.836, 2.774, 2.706, 2.6, 2.494]}, "uniaxial_stress_along_[1 0 0]_unless_another_is_named": {"strain_%": [-1.0, 0.0, 1.0], "stress_GPa": [-5.12, 0.0, 4.87], "volume_change_per_unit_strain": 0.71, "band_gap_eV": [3.04, 3.146, 3.068], "rise_of_the_valence_top_beyond_its_mean_slope_meV": [55, 0, 50], "charge_-2": {"direction": ["[1 0 0]", null, "[1 1 0]"], "change_in_formation_energy_meV": [-71, 0, -196], "mean_distance_from_Ti_to_its_3_nearest_C_Å": [1.962, 1.968, 1.975], "mean_distance_from_an_empty_site_of_Si_to_its_neighbours_Å": [2.029, 2.042, 2.056]}, "charge_-3": {"direction": ["[0 1 0]", null, "[1 0 0]"], "change_in_formation_energy_meV": [-109, 0, -271], "mean_distance_from_Ti_to_its_3_nearest_C_Å": [1.961, 1.967, 1.974], "mean_distance_from_an_empty_site_of_Si_to_its_neighbours_Å": [2.025, 2.037, 2.047]}, "(-2/-3)_above_the_valence_band_eV": [2.668, 2.706, 2.631]}}, "run_times": ["HSE06 relaxation and search for lower states of the perfect supercell, in the DFT code (400 atoms): 36 s on one H200.", "HSE06 relaxation and search for lower states, in the DFT code, 2 runs (399 atoms): 42 to 49 s each on one H100.", "HSE06 relaxations and searches for lower states under strain of the perfect supercell, in the DFT code, 4 runs (400 atoms): 63 to 113 s each on one H200.", "HSE06 relaxations and searches for lower states under strain of the perfect supercell, in the DFT code (400 atoms): 61 s on one H100.", "HSE06 relaxations and searches for lower states under strain, in the DFT code, 2 runs (399 atoms): 252 to 273 s each on one H100.", "DD-r²SCAN relaxation and search for lower states of the perfect supercell, in the DFT code (400 atoms): 45 s on one H100.", "DD-r²SCAN relaxation and search for lower states, in the DFT code, 2 runs (399 atoms): 53 to 76 s each on one H100.", "r²SCAN relaxation and search for lower states of the perfect supercell, in the DFT code (400 atoms): 122 s on 16 vCPUs (AMD EPYC).", "r²SCAN relaxation and search for lower states, in the DFT code, 2 runs (399 atoms): 316 to 462 s each on 16 vCPUs (AMD EPYC 9755)."]}